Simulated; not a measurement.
{"formula": "Ra2AgIO6", "space_group": "Fm-3m", "property": "band gap", "method": {"name": "HSE06, without phonons or spin–orbit coupling, but for the values that name the coupling", "program": "dft", "known_error": "In our tests on 80 compounds of Cu or Ag, HSE06 missed the measured gap by 0.35 eV on average, and was usually too narrow."}, "notes": ["The change that spin–orbit coupling makes to the gap is from HSE06 made self-consistent with it.", "The remaining notes are on the crystal's structure and ground state.", "Nearly all the compounds of Ra from which the hull is built are copies of like elements' compounds, so a missing competing phase is likelier than usual."], "structure": {"cell": {"a": 8.581}, "sites": [["Ag", "4a", 0, 0, 0], ["Ra", "8c", 0.25, 0.25, 0.25], ["I", "4b", 0.5, 0.5, 0.5], ["O", "24e", 0.2786, 0, 0]], "relaxed_in": "r²SCAN", "starting_structure": "a guess, made by putting other elements into another crystal's structure, with its cell estimated from like compounds, by learned potentials and a fit to DFT's volumes"}, "values": {"band_gap_eV": 1.82, "gap_type": "direct", "valence_top_at": "Γ", "conduction_bottom_at": "Γ", "least_direct_gap_eV": 1.82, "band_gap_with_spin_orbit_eV": 1.8, "least_direct_gap_with_spin_orbit_eV": 1.8}, "ground_state": {"method": "r²SCAN", "program": "dft", "energy_above_hull_meV_per_atom": 0, "band_gap_eV": 0.86, "band_gap_with_spin_orbit_eV": 0.84, "magnetic_order": "none"}, "notes_on_the_results": {"notes": ["The valence bands are as high at X, to within 0.01 eV.", "The remaining notes are on the crystal's structure and ground state.", "The crystal's relaxation began in space group R-3 with 10 atoms in the primitive cell, and ended within 0.03 Å of the higher symmetry of space group Fm-3m."]}, "run_times": {"this_property": ["HSE06 single point with band energies, 2 runs (10 atoms, bands at 1 k-point): 12 s (3×3×3 k-mesh) and 33 s (98 k-points) on 16 vCPUs (Intel Xeon).", "HSE06+SOC single point with band energies (10 atoms, 3×3×3 k-mesh, bands at 1 k-point): 3.2 min on 32 vCPUs (Intel Xeon).", "Together these used 1.9 vCPU-hours."]}}